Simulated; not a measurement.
{"material": "Ia-3 La₂O₃(110) on Pnma Sb₂Se₃(100)", "family": "junctions of semiconductors and insulators", "design": {"substrate": "Sb2Se3", "film": "La2O3 Ia-3", "fit": 1}, "method": "One abrupt interface between two stoichiometric slabs in vacuum, at 0 K, with the film strained to the substrate. Indices are on the axes of each space group's standard setting. Each crystal was relaxed beforehand in r²SCAN+rVV10 in VASP. The learned potential PET-MAD ranked its faces and endings, and with D3 chose the arrangement, and but for magnetic metals and some other magnets set the film's thinning and inner displacements and each slab's far face, which DFT holds as they are. r²SCAN+rVV10 in our DFT code (PAW, 480 eV, dipole correction) relaxed up to 6 Å on each side of the interface, and the same atoms of each slab alone, for up to three pairs of endings. The values are those of the pair with the highest work of separation less the cost of its two cuts, which is the potential's less what the bare slabs gain in DFT. Band edges are those of the unstrained bulk crystals in HSE06, plus any spin–orbit shift from r²SCAN in VASP, lined up by the atoms' potentials in each slab's middle, and followed to the interface along any field there.", "check_against_measurements": {"summary": "The valence offsets were compared with published measurements on 103 pairs, whatever face was measured, and the conduction offsets on 40, many of them derived from measured gaps. They were 0.91 and 0.93 eV off (root mean square). Half of the valence offsets were within 0.38 eV, but 19 missed by over 1 eV, and the worst by 3.9 eV. Sorted afterwards, those with a face that is said to be made neutral by a partly filled plane, or with a warning of a field, did no better than predicting no change, and those with a gap of over 6 eV were about 1.2 eV off. The work and the dipole are unchecked. About a fifth of the library was added after this comparison: most of its magnets, ordered alloys and semimetals, every crystal of over 24 atoms, and those with Pr, Nd or a noble gas.", "properties": {"valence offset": {"bar": "missed, with a mean error in a change of 0.92 eV, against a bar of 0.35 and 1.76 for predicting no change", "least_change_taken_as_resolved": "0.95 eV"}, "conduction offset": {"bar": "missed, with a mean error in a change of 0.70 eV, against a bar of 0.35 and 1.42 for predicting no change", "least_change_taken_as_resolved": "0.95 eV"}}}, "warnings": ["Only those faces of La₂O₃ that have small cells were tried, so it may have one of lower energy.", "Nothing tests how far the two crystals would react in time, or whether this interface could be grown. Other faces, endings or oxygen contents can give very different values."], "substrate": {"formula": "Sb2Se3", "space_group": "Pnma", "lattice_lengths_A": [11.993, 3.991, 11.636], "face": "(100)", "cells_in_the_ending": 1, "outer_planes_before_relaxing": "Se, SbSe at 0.9 Å, SbSe at 2.0 Å, SbSe at 3.0 Å", "on_the_relaxed_bare_face": "each element's outermost atom lies at a depth of 0.0 Å for Se and 0.9 Å for Sb", "hse06_gap_eV": 1.34, "r2scan_rvv10_gap_without_spin_orbit_coupling_eV": 1.12, "spin_orbit_coupling_included": true, "bare_ionisation_energy_eV": 5.48, "bare_electron_affinity_eV": 4.14}, "film": {"formula": "La2O3", "space_group": "Ia-3", "lattice_lengths_A": [11.335, 11.335, 11.335], "face": "(110)", "cells_in_the_ending": 1, "outer_planes_before_relaxing": "LaO₃, La₃O₃ at 0.4 Å, La₃O₄ at 2.2 Å, LaO₂ at 2.5 Å", "on_the_relaxed_bare_face": "each element's outermost atom lies at a depth of 0.0 Å for O and 0.1 Å for La", "note": "The lattice lengths are the unstrained crystal's, and the bare levels the strained film's.", "hse06_gap_eV": 4.91, "r2scan_rvv10_gap_without_spin_orbit_coupling_eV": 3.78, "spin_orbit_coupling_included": true, "bare_ionisation_energy_eV": 5.22, "bare_electron_affinity_eV": 0.31}, "fit": "2 cells of La₂O₃(110) on 4 of Sb₂Se₃(100), with [001] along [001], in 185.8 Å² and 360 atoms; the film is strained by +2.6% and −0.4% in the plane and −1.1% along its normal", "values": {"valence_offset_eV": -1.6, "conduction_offset_eV": 1.97, "work_of_separation_J_per_m2": 0.6, "shortest_distance_across_A": 1.99, "interface_dipole_eV": -1.86, "alignment": "straddling (type I), with the lower conduction edge in Sb₂Se₃ and the higher valence edge in Sb₂Se₃"}, "standard_errors": {"work_of_separation_J_per_m2": 0.02, "valence_offset_eV": 0.2, "conduction_offset_eV": 0.2, "interface_dipole_eV": 0.14}, "definitions": {"valence_offset_eV": "The film's valence edge less the substrate's.", "conduction_offset_eV": "The film's conduction edge less the substrate's.", "work_of_separation_J_per_m2": "The energy to part the interface into two relaxed slabs, with the film still strained.", "shortest_distance_across_A": "The shortest distance between an atom of the substrate and one of the film.", "interface_dipole_eV": "How far joining raises the film's levels against the substrate's, from where a common vacuum level puts them.", "standard_errors": "Rough allowances for tied endings, a field in a slab, charge in r²SCAN's bands or a semimetal's gap on the k-mesh. They aren't statistical, and leave out the method's own error."}, "search": ["the learned potential PET-MAD, with D3's dispersion, relaxed 32 placings of 2 pairs of endings, and has a work of separation of 0.64 J/m² for this one", "Sb₂Se₃ ends, before relaxing and in one cell of its face, in Se, SbSe at 0.9 Å, SbSe at 2.0 Å, SbSe at 3.0 Å", "La₂O₃ ends, before relaxing and in one cell of its face, in LaO₃, La₃O₃ at 0.4 Å, La₃O₄ at 2.2 Å, LaO₂ at 2.5 Å"], "other_endings": ["in the same DFT with La₂O₃ ending in La₃O₄, LaO₂ at 0.4 Å, LaO₃ at 2.0 Å, La₃O₃ at 2.4 Å, which ranks 0.05 J/m² behind: valence offset −1.21 eV, conduction offset +2.36 eV, dipole −1.58 eV and work of separation 0.55 J/m², with a bare ionisation energy of 5.11 eV for La₂O₃ and O–Sb nearest across (its joined cell's furthest atom, of O, moved 0.78 Å)", "another pair of endings ties with the first, in this ranking or in the potential's alone, so its values could have come first"], "bonding": "shortest distance across 1.99 Å (O–Sb, the film's atom first); contacts within 1.17 times their covalent radii and 0.7 Å of both atoms' shortest: O–Sb 1.6 per nm² at 1.99–2.04 Å, La–Se 7.0 per nm² at 3.17–3.78 Å, La–Sb 1.1 per nm² at 3.82–3.88 Å", "structure": {"cell_A": [[0.0, 11.636, 0.0], [-15.966, 0.0, 0.0], [0.0, 0.0, 56.0]], "symbols": "Se Sb Se Se Sb Sb Se Se Sb Se Se Sb Se Se Sb Sb Se Se Sb Se Se Sb Se Se Sb Sb Se Se Sb Se Se Sb Se Se Sb Sb Se Se Sb Se Se Sb Se Se Sb Sb Se Se Sb Se Se Sb Se Se Sb Sb Se Se Sb Se Se Sb Se Se Sb Sb Se Se Sb Se Se Sb Se Se Sb Sb Se Se Sb Se Se Sb Se Se Sb Sb Se Se Sb Se Se Sb Se Se Sb Sb Se Se Sb Se Se Sb Se Se Sb Sb Se Se Sb Se Se Sb Se Se Sb Sb Se Se Sb Se Se Sb Se Se Sb Sb Se Se Sb Se Se Sb Se Se Sb Sb Se Se Sb Se Se Sb Se Se Sb Sb Se Se Sb Se Se Sb Se Se Sb Sb Se Se Sb Se La O O O La La O O O La O La O O La La O O La O La O O O La La O O O La O La O O La La O O La O La O O O La La O O O La O La O O La La O O La O La O O O La La O O O La O La O O La La O O La O La O O O La La O O O La O La O O La La O O La O La O O O La La O O O La O La O O La La O O La O La O O O La La O O O La O La O O La La O O La O La O O O La La O O O La O La O O La La O O La O La O O O La La O O O La O La O O La La O O La O La O O O La La O O O La O La O O La La O O La O", "substrate_atoms": 160, "positions_from_the_learned_potential_A": [[-10.98, 2.22, 6.52], [-8.99, 0.53, 7.4], [-8.99, 5.28, 7.34], [-10.98, 10.08, 8.52], [-10.98, 4.04, 8.59], [-8.99, 7.88, 9.5], [-8.98, 1.49, 9.78], [-10.98, 6.42, 10.61], [-10.98, 11.21, 10.85], [-8.98, 9.39, 11.67], [-10.98, 3.57, 12.63], [-8.98, 5.38, 13.41], [-8.98, 0.63, 13.62], [-10.98, 7.3, 14.51], [-10.98, 2.0, 14.79], [-8.98, 9.64, 15.51], [-8.98, 4.33, 15.79], [-10.98, 11.0, 16.68], [-10.98, 6.26, 16.89], [-8.98, 8.07, 17.67], [-10.98, 2.25, 18.63], [-8.98, 0.44, 19.4], [-8.98, 5.18, 19.62], [-10.98, 10.15, 20.51], [-10.98, 3.82, 20.79], [-8.98, 7.81, 21.51], [-8.98, 1.49, 21.79], [-10.98, 6.45, 22.68], [-10.98, 11.2, 22.89], [-8.98, 9.39, 23.67], [-10.91, 3.73, 24.68], [-9.02, 5.69, 25.55], [-8.87, 0.75, 25.68], [-10.85, 7.44, 26.43], [-10.91, 2.31, 26.86], [-8.91, 10.01, 27.37], [-8.86, 4.22, 27.8], [-10.9, 11.21, 28.72], [-10.86, 6.62, 29.27], [-8.82, 8.22, 29.73], [-6.99, 2.22, 6.52], [-5.0, 0.53, 7.4], [-5.0, 5.28, 7.34], [-6.99, 10.08, 8.52], [-6.99, 4.04, 8.59], [-4.99, 7.88, 9.5], [-4.99, 1.49, 9.78], [-6.99, 6.42, 10.61], [-6.99, 11.21, 10.85], [-4.99, 9.39, 11.67], [-6.99, 3.57, 12.63], [-4.99, 5.38, 13.41], [-4.99, 0.63, 13.62], [-6.99, 7.3, 14.51], [-6.99, 2.0, 14.79], [-4.99, 9.64, 15.51], [-4.99, 4.33, 15.79], [-6.99, 11.0, 16.68], [-6.99, 6.26, 16.89], [-4.99, 8.07, 17.67], [-6.99, 2.25, 18.63], [-4.99, 0.44, 19.4], [-4.99, 5.18, 19.62], [-6.99, 10.15, 20.51], [-6.99, 3.82, 20.79], [-4.99, 7.81, 21.51], [-4.99, 1.49, 21.79], [-6.99, 6.45, 22.68], [-6.99, 11.2, 22.89], [-4.99, 9.39, 23.67], [-6.84, 3.58, 24.62], [-4.87, 5.22, 25.25], [-4.89, 0.59, 25.66], [-6.93, 7.42, 26.5], [-6.95, 2.18, 26.83], [-4.95, 10.06, 27.25], [-4.89, 4.46, 27.83], [-6.93, 11.14, 28.73], [-6.82, 6.36, 28.8], [-4.9, 7.84, 29.89], [-3.0, 2.22, 6.52], [-1.01, 0.53, 7.4], [-1.0, 5.28, 7.34], [-2.99, 10.08, 8.52], [-3.0, 4.04, 8.59], [-1.0, 7.88, 9.5], [-1.0, 1.49, 9.78], [-3.0, 6.42, 10.61], [-3.0, 11.21, 10.85], [-1.0, 9.39, 11.67], [-2.99, 3.57, 12.63], [-1.0, 5.38, 13.41], [-1.0, 0.63, 13.62], [-2.99, 7.3, 14.51], [-2.99, 2.0, 14.79], [-1.0, 9.64, 15.51], [-1.0, 4.33, 15.79], [-2.99, 11.0, 16.68], [-2.99, 6.26, 16.89], [-1.0, 8.07, 17.67], [-2.99, 2.25, 18.63], [-1.0, 0.44, 19.4], [-1.0, 5.18, 19.62], [-2.99, 10.15, 20.51], [-2.99, 3.82, 20.79], [-1.0, 7.81, 21.51], [-1.0, 1.49, 21.79], [-2.99, 6.45, 22.68], [-2.99, 11.2, 22.89], [-1.0, 9.39, 23.67], [-2.95, 3.52, 24.6], [-0.65, 5.63, 25.52], [-0.9, 0.69, 25.7], [-2.83, 7.62, 26.55], [-2.82, 2.09, 26.78], [-0.98, 9.53, 27.47], [-0.91, 4.27, 27.83], [-2.97, 11.02, 28.7], [-2.92, 6.37, 28.85], [-0.88, 8.09, 29.75], [-14.97, 2.22, 6.52], [-12.98, 0.53, 7.4], [-12.98, 5.28, 7.34], [-14.97, 10.08, 8.52], [-14.97, 4.04, 8.59], [-12.98, 7.88, 9.5], [-12.97, 1.49, 9.78], [-14.97, 6.42, 10.61], [-14.97, 11.21, 10.85], [-12.97, 9.39, 11.67], [-14.97, 3.57, 12.63], [-12.97, 5.38, 13.41], [-12.97, 0.63, 13.62], [-14.97, 7.3, 14.51], [-14.97, 2.0, 14.79], [-12.97, 9.64, 15.51], [-12.97, 4.33, 15.79], [-14.97, 11.0, 16.68], [-14.97, 6.26, 16.89], [-12.97, 8.07, 17.67], [-14.97, 2.25, 18.63], [-12.97, 0.44, 19.4], [-12.97, 5.18, 19.62], [-14.97, 10.15, 20.51], [-14.97, 3.82, 20.79], [-12.97, 7.81, 21.51], [-12.97, 1.49, 21.79], [-14.97, 6.45, 22.68], [-14.97, 11.2, 22.89], [-12.97, 9.39, 23.67], [-14.86, 3.73, 24.69], [-12.79, 5.63, 25.63], [-12.9, 0.85, 25.6], [-14.88, 7.49, 26.39], [-14.95, 2.25, 26.86], [-12.93, 10.3, 27.26], [-12.86, 4.29, 27.95], [-14.73, 11.29, 28.86], [-14.76, 6.48, 29.18], [-12.85, 8.3, 29.53], [-15.01, 1.83, 49.48], [-0.59, 6.63, 49.41], [-4.74, 0.13, 49.43], [-0.99, 3.13, 49.3], [-2.75, 1.5, 49.22], [-10.72, 1.49, 49.28], [-4.38, 3.05, 48.98], [-0.53, 0.26, 49.04], [-12.93, 0.76, 49.2], [-6.42, 1.72, 49.08], [-10.77, 3.21, 47.8], [-0.55, 4.75, 47.73], [-14.56, 3.14, 47.64], [-14.89, 9.31, 47.49], [-12.8, 10.57, 47.51], [-4.72, 10.54, 47.44], [-2.64, 5.99, 47.39], [-2.89, 0.48, 47.13], [-0.94, 10.54, 47.18], [-6.61, 0.42, 47.13], [-10.97, 1.82, 45.62], [-4.53, 3.17, 45.6], [-0.84, 3.57, 45.61], [-13.03, 0.44, 45.48], [-14.73, 2.16, 45.42], [-6.72, 2.17, 45.42], [-0.43, 0.43, 45.35], [-12.62, 3.5, 45.28], [-0.98, 8.94, 45.26], [-2.52, 1.87, 45.21], [-14.79, 6.25, 43.77], [-4.52, 4.75, 43.7], [-10.56, 0.53, 43.68], [-2.9, 0.14, 43.56], [-0.75, 4.75, 43.47], [-0.75, 10.58, 43.47], [-14.57, 9.37, 43.38], [-14.89, 3.15, 43.25], [-12.95, 4.75, 43.24], [-2.68, 3.26, 43.16], [-6.96, 1.84, 41.71], [-0.53, 0.54, 41.65], [-12.81, 0.14, 41.64], [-1.06, 9.08, 41.55], [-10.73, 1.51, 41.49], [-2.76, 1.51, 41.49], [-12.42, 3.25, 41.42], [-0.67, 5.97, 41.33], [-4.97, 0.54, 41.32], [-14.5, 1.84, 41.26], [-2.82, 3.26, 39.81], [-0.53, 10.58, 39.73], [-6.57, 3.16, 39.72], [-14.88, 3.55, 39.6], [-4.74, 10.57, 39.51], [-12.73, 10.57, 39.5], [-2.6, 0.14, 39.41], [-10.9, 0.53, 39.29], [-0.98, 4.75, 39.28], [-14.65, 0.43, 39.2], [-2.97, 1.84, 37.75], [-12.51, 3.14, 37.69], [-0.84, 9.36, 37.68], [-5.05, 0.43, 37.59], [-6.74, 2.17, 37.53], [-14.72, 2.18, 37.52], [-0.45, 6.25, 37.46], [-4.66, 3.53, 37.37], [-0.97, 3.15, 37.36], [-10.51, 1.85, 37.3], [-14.77, 0.38, 35.91], [-4.5, 10.55, 35.75], [-2.54, 0.44, 35.88], [-2.88, 5.98, 35.6], [-0.76, 10.51, 35.51], [-0.73, 4.82, 35.55], [-14.56, 3.59, 35.52], [-6.91, 3.23, 35.39], [-12.97, 10.56, 35.33], [-2.66, 9.01, 35.29], [-14.95, 1.86, 33.85], [-0.5, 6.32, 33.6], [-4.81, 0.28, 33.85], [-1.03, 3.32, 33.71], [-2.77, 1.61, 33.7], [-10.71, 1.47, 33.54], [-4.47, 3.39, 33.49], [-0.69, 0.26, 33.55], [-12.98, 0.55, 33.43], [-6.55, 1.92, 33.33], [-10.65, 3.4, 32.12], [-0.55, 4.67, 31.89], [-14.52, 3.26, 32.06], [-14.97, 9.73, 32.17], [-4.8, 4.8, 31.71], [-4.72, 10.79, 31.68], [-2.65, 5.58, 31.7], [-2.84, 0.67, 31.68], [-1.06, 10.76, 31.55], [-6.63, 0.49, 31.55], [-7.03, 7.65, 49.48], [-8.58, 0.81, 49.41], [-12.72, 5.95, 49.43], [-8.97, 8.95, 49.3], [-10.73, 7.31, 49.22], [-2.73, 7.3, 49.28], [-12.36, 8.87, 48.98], [-8.51, 6.08, 49.04], [-4.95, 6.58, 49.2], [-14.4, 7.54, 49.08], [-2.79, 9.03, 47.8], [-8.53, 10.57, 47.73], [-6.58, 8.95, 47.64], [-6.9, 3.49, 47.49], [-4.82, 4.75, 47.51], [-12.71, 4.72, 47.44], [-10.62, 0.17, 47.39], [-10.87, 6.3, 47.13], [-8.92, 4.72, 47.18], [-14.59, 6.24, 47.13], [-2.98, 7.64, 45.62], [-12.51, 8.99, 45.6], [-8.82, 9.39, 45.61], [-5.05, 6.26, 45.48], [-6.75, 7.98, 45.42], [-14.7, 7.99, 45.42], [-8.41, 6.25, 45.35], [-4.63, 9.32, 45.28], [-8.96, 3.12, 45.26], [-10.51, 7.69, 45.21], [-6.81, 0.43, 43.77], [-12.5, 10.57, 43.7], [-2.58, 6.34, 43.68], [-10.89, 5.96, 43.56], [-8.73, 10.57, 43.47], [-8.73, 4.76, 43.47], [-6.59, 3.55, 43.38], [-6.91, 8.97, 43.25], [-4.97, 10.56, 43.24], [-10.66, 9.07, 43.16], [-14.95, 7.66, 41.71], [-8.52, 6.36, 41.65], [-4.83, 5.96, 41.64], [-9.05, 3.26, 41.55], [-2.75, 7.33, 41.49], [-10.74, 7.33, 41.49], [-4.44, 9.07, 41.42], [-8.65, 0.15, 41.33], [-12.95, 6.36, 41.32], [-6.52, 7.66, 41.26], [-10.81, 9.08, 39.81], [-8.51, 4.76, 39.73], [-14.55, 8.97, 39.72], [-6.89, 9.36, 39.6], [-12.73, 4.75, 39.51], [-4.74, 4.75, 39.5], [-10.58, 5.96, 39.41], [-2.92, 6.35, 39.29], [-8.96, 10.57, 39.28], [-6.67, 6.25, 39.2], [-10.95, 7.66, 37.75], [-4.52, 8.96, 37.69], [-8.83, 3.54, 37.68], [-13.03, 6.24, 37.59], [-14.72, 7.99, 37.53], [-6.74, 7.99, 37.52], [-8.43, 0.43, 37.46], [-12.64, 9.35, 37.37], [-8.96, 8.96, 37.36], [-2.52, 7.67, 37.3], [-6.83, 6.26, 35.86], [-12.49, 4.76, 35.77], [-10.58, 6.4, 35.73], [-10.92, 0.13, 35.67], [-8.75, 4.76, 35.53], [-8.73, 10.57, 35.56], [-6.6, 9.37, 35.53], [-14.86, 8.87, 35.33], [-4.99, 4.81, 35.36], [-10.67, 3.27, 35.3], [-6.97, 7.74, 33.77], [-8.49, 0.56, 33.81], [-12.79, 5.92, 33.66], [-9.05, 9.05, 33.71], [-10.73, 7.39, 33.52], [-2.75, 7.37, 33.42], [-12.43, 9.09, 33.45], [-8.73, 5.95, 33.37], [-4.98, 6.34, 33.37], [-14.53, 7.77, 33.21], [-2.69, 9.4, 32.3], [-8.38, 10.67, 31.88], [-6.43, 9.36, 32.31], [-6.93, 3.82, 31.89], [-12.77, 10.67, 31.69], [-12.72, 4.58, 31.78], [-10.63, 11.42, 31.92], [-10.94, 6.27, 31.32], [-8.94, 4.69, 31.47], [-14.61, 6.09, 31.2]], "relaxed_positions_A": [[-10.98, 2.22, 6.52], [-8.99, 0.53, 7.4], [-8.99, 5.28, 7.34], [-10.98, 10.08, 8.52], [-10.98, 4.04, 8.59], [-8.99, 7.88, 9.5], [-8.98, 1.49, 9.78], [-10.98, 6.42, 10.61], [-10.98, 11.21, 10.85], [-8.98, 9.39, 11.67], [-10.98, 3.57, 12.63], [-8.98, 5.38, 13.41], [-8.98, 0.63, 13.62], [-10.98, 7.3, 14.51], [-10.98, 2.0, 14.79], [-8.98, 9.64, 15.51], [-8.98, 4.33, 15.79], [-10.98, 11.0, 16.68], [-10.98, 6.26, 16.89], [-8.98, 8.07, 17.67], [-10.98, 2.25, 18.63], [-8.98, 0.44, 19.4], [-8.98, 5.18, 19.62], [-10.98, 10.15, 20.51], [-10.98, 3.82, 20.79], [-8.98, 7.81, 21.51], [-8.98, 1.49, 21.79], [-10.98, 6.45, 22.68], [-10.98, 11.2, 22.89], [-8.98, 9.39, 23.67], [-10.87, 3.69, 24.65], [-9.09, 5.56, 25.59], [-8.89, 0.68, 25.65], [-10.97, 7.39, 26.37], [-10.95, 2.31, 26.85], [-8.98, 10.03, 27.43], [-8.93, 4.26, 27.9], [-10.97, 11.24, 28.74], [-10.96, 6.64, 29.28], [-8.92, 8.21, 29.74], [-6.99, 2.22, 6.52], [-5.0, 0.53, 7.4], [-5.0, 5.28, 7.34], [-6.99, 10.08, 8.52], [-6.99, 4.04, 8.59], [-4.99, 7.88, 9.5], [-4.99, 1.49, 9.78], [-6.99, 6.42, 10.61], [-6.99, 11.21, 10.85], [-4.99, 9.39, 11.67], [-6.99, 3.57, 12.63], [-4.99, 5.38, 13.41], [-4.99, 0.63, 13.62], [-6.99, 7.3, 14.51], [-6.99, 2.0, 14.79], [-4.99, 9.64, 15.51], [-4.99, 4.33, 15.79], [-6.99, 11.0, 16.68], [-6.99, 6.26, 16.89], [-4.99, 8.07, 17.67], [-6.99, 2.25, 18.63], [-4.99, 0.44, 19.4], [-4.99, 5.18, 19.62], [-6.99, 10.15, 20.51], [-6.99, 3.82, 20.79], [-4.99, 7.81, 21.51], [-4.99, 1.49, 21.79], [-6.99, 6.45, 22.68], [-6.99, 11.2, 22.89], [-4.99, 9.39, 23.67], [-6.86, 3.5, 24.71], [-4.91, 5.09, 25.44], [-4.95, 0.4, 25.79], [-6.89, 7.45, 26.54], [-6.95, 1.93, 26.92], [-4.85, 9.7, 27.54], [-4.93, 4.34, 27.99], [-7.22, 11.2, 28.88], [-6.85, 6.39, 28.83], [-4.85, 7.84, 29.95], [-3.0, 2.22, 6.52], [-1.01, 0.53, 7.4], [-1.0, 5.28, 7.34], [-2.99, 10.08, 8.52], [-3.0, 4.04, 8.59], [-1.0, 7.88, 9.5], [-1.0, 1.49, 9.78], [-3.0, 6.42, 10.61], [-3.0, 11.21, 10.85], [-1.0, 9.39, 11.67], [-2.99, 3.57, 12.63], [-1.0, 5.38, 13.41], [-1.0, 0.63, 13.62], [-2.99, 7.3, 14.51], [-2.99, 2.0, 14.79], [-1.0, 9.64, 15.51], [-1.0, 4.33, 15.79], [-2.99, 11.0, 16.68], [-2.99, 6.26, 16.89], [-1.0, 8.07, 17.67], [-2.99, 2.25, 18.63], [-1.0, 0.44, 19.4], [-1.0, 5.18, 19.62], [-2.99, 10.15, 20.51], [-2.99, 3.82, 20.79], [-1.0, 7.81, 21.51], [-1.0, 1.49, 21.79], [-2.99, 6.45, 22.68], [-2.99, 11.2, 22.89], [-1.0, 9.39, 23.67], [-3.0, 3.4, 24.68], [-0.74, 5.48, 25.68], [-0.99, 0.52, 25.75], [-2.91, 8.28, 26.32], [-2.93, 1.92, 26.83], [-1.09, 9.71, 27.48], [-0.9, 4.19, 28.01], [-2.93, 11.04, 28.85], [-2.82, 6.24, 29.03], [-0.89, 8.05, 29.85], [-14.97, 2.22, 6.52], [-12.98, 0.53, 7.4], [-12.98, 5.28, 7.34], [-14.97, 10.08, 8.52], [-14.97, 4.04, 8.59], [-12.98, 7.88, 9.5], [-12.97, 1.49, 9.78], [-14.97, 6.42, 10.61], [-14.97, 11.21, 10.85], [-12.97, 9.39, 11.67], [-14.97, 3.57, 12.63], [-12.97, 5.38, 13.41], [-12.97, 0.63, 13.62], [-14.97, 7.3, 14.51], [-14.97, 2.0, 14.79], [-12.97, 9.64, 15.51], [-12.97, 4.33, 15.79], [-14.97, 11.0, 16.68], [-14.97, 6.26, 16.89], [-12.97, 8.07, 17.67], [-14.97, 2.25, 18.63], [-12.97, 0.44, 19.4], [-12.97, 5.18, 19.62], [-14.97, 10.15, 20.51], [-14.97, 3.82, 20.79], [-12.97, 7.81, 21.51], [-12.97, 1.49, 21.79], [-14.97, 6.45, 22.68], [-14.97, 11.2, 22.89], [-12.97, 9.39, 23.67], [-15.08, 3.68, 24.67], [-12.9, 5.69, 25.64], [-12.95, 0.86, 25.61], [-14.93, 7.38, 26.35], [-14.93, 2.26, 26.91], [-13.11, 10.42, 27.5], [-12.93, 4.17, 27.88], [-14.61, 11.69, 29.15], [-14.8, 6.51, 29.25], [-12.94, 8.36, 29.63], [-15.02, 1.86, 49.56], [-0.61, 6.65, 49.5], [-4.75, 0.16, 49.52], [-1.0, 3.16, 49.38], [-2.76, 1.52, 49.3], [-10.73, 1.51, 49.37], [-4.39, 3.08, 49.06], [-0.54, 0.28, 49.12], [-12.94, 0.79, 49.28], [-6.43, 1.75, 49.16], [-10.78, 3.24, 47.89], [-0.56, 4.78, 47.81], [-14.57, 3.16, 47.72], [-14.9, 9.33, 47.58], [-12.81, 10.59, 47.6], [-4.73, 10.57, 47.52], [-2.65, 6.02, 47.47], [-2.9, 0.51, 47.21], [-0.95, 10.57, 47.26], [-6.62, 0.45, 47.21], [-10.98, 1.85, 45.7], [-4.54, 3.2, 45.68], [-0.85, 3.6, 45.7], [-13.04, 0.47, 45.56], [-14.74, 2.19, 45.51], [-6.73, 2.2, 45.5], [-0.44, 0.46, 45.43], [-12.63, 3.53, 45.36], [-0.99, 8.97, 45.34], [-2.54, 1.9, 45.3], [-14.81, 6.27, 43.85], [-4.53, 4.78, 43.78], [-10.57, 0.55, 43.77], [-2.92, 0.16, 43.65], [-0.76, 4.78, 43.55], [-0.76, 10.6, 43.55], [-14.58, 9.39, 43.46], [-14.9, 3.18, 43.34], [-12.96, 4.77, 43.33], [-2.69, 3.28, 43.25], [-6.98, 1.87, 41.8], [-0.55, 0.57, 41.74], [-12.82, 0.17, 41.73], [-1.08, 9.1, 41.64], [-10.75, 1.54, 41.57], [-2.77, 1.54, 41.57], [-12.43, 3.28, 41.51], [-0.68, 5.99, 41.42], [-4.98, 0.56, 41.4], [-14.51, 1.87, 41.35], [-2.84, 3.28, 39.89], [-0.54, 10.6, 39.82], [-6.58, 3.18, 39.81], [-14.89, 3.57, 39.68], [-4.76, 10.59, 39.59], [-12.74, 10.59, 39.59], [-2.61, 0.16, 39.5], [-10.91, 0.55, 39.37], [-0.99, 4.77, 39.36], [-14.66, 0.45, 39.29], [-2.98, 1.87, 37.83], [-12.52, 3.17, 37.78], [-0.86, 9.38, 37.76], [-5.06, 0.45, 37.67], [-6.75, 2.2, 37.61], [-14.73, 2.2, 37.61], [-0.46, 6.27, 37.55], [-4.67, 3.56, 37.46], [-0.99, 3.17, 37.44], [-10.52, 1.87, 37.38], [-14.77, 0.4, 35.96], [-4.53, 10.59, 35.86], [-2.55, 0.47, 35.94], [-2.89, 6.02, 35.67], [-0.76, 10.55, 35.6], [-0.75, 4.83, 35.63], [-14.58, 3.61, 35.56], [-6.91, 3.25, 35.44], [-12.97, 10.56, 35.4], [-2.69, 9.03, 35.35], [-14.96, 1.87, 33.93], [-0.63, 6.33, 33.54], [-4.82, 0.29, 33.91], [-1.07, 3.36, 33.75], [-2.76, 1.6, 33.76], [-10.7, 1.46, 33.62], [-4.46, 3.41, 33.51], [-0.69, 0.29, 33.6], [-12.98, 0.6, 33.48], [-6.54, 1.9, 33.4], [-10.68, 3.39, 32.14], [-0.55, 4.63, 31.91], [-14.63, 3.29, 32.08], [-14.97, 9.75, 32.23], [-4.89, 4.76, 31.75], [-4.71, 10.79, 31.75], [-2.7, 5.3, 30.78], [-2.82, 0.69, 31.72], [-1.03, 10.79, 31.59], [-6.58, 0.49, 31.61], [-7.04, 7.68, 49.56], [-8.59, 0.84, 49.5], [-12.73, 5.98, 49.52], [-8.98, 8.98, 49.38], [-10.74, 7.34, 49.3], [-2.75, 7.33, 49.37], [-12.38, 8.9, 49.06], [-8.53, 6.1, 49.12], [-4.96, 6.6, 49.28], [-14.41, 7.56, 49.16], [-2.8, 9.05, 47.89], [-8.55, 10.6, 47.81], [-6.59, 8.98, 47.72], [-6.92, 3.51, 47.58], [-4.83, 4.77, 47.6], [-12.72, 4.75, 47.52], [-10.63, 0.2, 47.47], [-10.88, 6.33, 47.21], [-8.93, 4.75, 47.26], [-14.6, 6.27, 47.21], [-3.0, 7.66, 45.7], [-12.52, 9.01, 45.68], [-8.84, 9.42, 45.7], [-5.06, 6.29, 45.56], [-6.76, 8.01, 45.51], [-14.71, 8.02, 45.5], [-8.43, 6.28, 45.43], [-4.64, 9.35, 45.36], [-8.97, 3.15, 45.34], [-10.52, 7.72, 45.3], [-6.82, 0.45, 43.85], [-12.51, 10.6, 43.78], [-2.59, 6.37, 43.77], [-10.9, 5.98, 43.65], [-8.75, 10.6, 43.55], [-8.75, 4.78, 43.55], [-6.6, 3.58, 43.46], [-6.92, 9.0, 43.34], [-4.98, 10.59, 43.33], [-10.67, 9.1, 43.25], [-14.96, 7.69, 41.8], [-8.53, 6.39, 41.74], [-4.84, 5.99, 41.73], [-9.06, 3.28, 41.64], [-2.76, 7.35, 41.57], [-10.75, 7.36, 41.57], [-4.45, 9.1, 41.51], [-8.66, 0.18, 41.42], [-12.96, 6.38, 41.4], [-6.53, 7.69, 41.35], [-10.82, 9.1, 39.89], [-8.52, 4.78, 39.82], [-14.57, 9.0, 39.81], [-6.91, 9.39, 39.68], [-12.74, 4.77, 39.59], [-4.76, 4.78, 39.59], [-10.59, 5.98, 39.5], [-2.93, 6.37, 39.37], [-8.97, 10.59, 39.36], [-6.68, 6.27, 39.29], [-10.96, 7.68, 37.83], [-4.54, 8.99, 37.78], [-8.84, 3.57, 37.76], [-13.04, 6.27, 37.67], [-14.73, 8.02, 37.61], [-6.75, 8.02, 37.61], [-8.44, 0.46, 37.55], [-12.65, 9.38, 37.46], [-8.97, 8.99, 37.44], [-2.54, 7.69, 37.38], [-6.81, 6.28, 35.89], [-12.49, 4.79, 35.85], [-10.59, 6.42, 35.77], [-10.92, 0.14, 35.73], [-8.76, 4.77, 35.61], [-8.75, 10.57, 35.64], [-6.61, 9.38, 35.59], [-14.9, 8.87, 35.37], [-4.99, 4.82, 35.43], [-10.68, 3.3, 35.35], [-6.98, 7.75, 33.83], [-8.48, 0.57, 33.86], [-12.82, 5.92, 33.68], [-9.05, 9.03, 33.77], [-10.73, 7.38, 33.56], [-2.77, 7.5, 33.6], [-12.45, 9.07, 33.5], [-8.74, 5.95, 33.37], [-4.91, 6.36, 33.36], [-14.55, 7.78, 33.26], [-2.66, 9.44, 32.36], [-8.38, 10.67, 31.93], [-6.43, 9.36, 32.36], [-6.94, 3.79, 31.89], [-12.75, 10.7, 31.76], [-12.74, 4.54, 31.84], [-10.62, 11.41, 32.01], [-10.98, 6.2, 31.27], [-8.97, 4.67, 31.49], [-14.63, 6.04, 31.21]], "largest_force_eV_per_A": 0.046}, "run_times": ["structure search with the learned potential PET-MAD and D3 (360 atoms): 985 s on 16 vCPUs (AMD EPYC).", "r²SCAN+rVV10 potentials and edges of a bulk crystal in our DFT code, 2 runs (20 to 40 atoms): 14 to 27 s each on 16 vCPUs (AMD EPYC).", "HSE06 band edges of a bulk crystal in our DFT code (20 atoms): 43 s on 16 vCPUs (AMD EPYC).", "HSE06 band edges of a bulk crystal in our DFT code (40 atoms): 18 s on 60 vCPUs (AMD EPYC).", "r²SCAN+rVV10 relaxation of a slab in our DFT code, 4 runs (360 atoms): 1,929 to 4,344 s each on 60 vCPUs (AMD EPYC, Intel Xeon).", "r²SCAN+rVV10 single point of a slab in our DFT code, 2 runs (360 atoms): 805 to 1,055 s each on 60 vCPUs (AMD EPYC).", "r²SCAN+rVV10 relaxation of a slab in our DFT code, 3 runs (160 to 200 atoms): 306 to 555 s each on 16 vCPUs (AMD EPYC).", "r²SCAN+rVV10 single point of a slab in our DFT code, 3 runs (160 to 200 atoms): 191 to 303 s each on 16 vCPUs (AMD EPYC)."]}